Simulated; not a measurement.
{"material": "P6₂22 NbGe₂(10-10) on Amm2 BaTiO₃(010)", "family": "metals on semiconductors and insulators", "design": {"substrate": "BaTiO3 Amm2", "film": "NbGe2", "fit": 1}, "method": "One abrupt interface between two stoichiometric slabs in vacuum, at 0 K, with the film strained to the substrate. Indices are on the axes of each space group's standard setting. Each crystal was relaxed beforehand in r²SCAN+rVV10 in VASP. The learned potential PET-MAD ranked its faces and endings, and with D3 chose the arrangement, and but for magnetic metals and some other magnets set the film's thinning and inner displacements and each slab's far face, which DFT holds as they are. r²SCAN+rVV10 in our DFT code (PAW, 480 eV, dipole correction) relaxed up to 6 Å on each side of the interface, and the same atoms of each slab alone, for up to three pairs of endings. The values are those of the pair with the highest work of separation less the cost of its two cuts, which is the potential's less what the bare slabs gain in DFT. Band edges are those of the unstrained bulk crystals in HSE06, plus any spin–orbit shift from r²SCAN in VASP, lined up by the atoms' potentials in each slab's middle, and followed to the interface along any field there.", "check_against_measurements": {"summary": "The barriers were compared with published measurements on 249 pairs, whatever face was measured and with a pair's two barriers related by its measured gap, and were 0.45 eV off for electrons and 0.53 for holes (root mean square), with the largest misses on wide gaps. Their differences between two substrates under one metal beat predicting none, though for electrons only narrowly without the gaps of over 5 eV, but those between two metals on one substrate didn't: they were 0.44 eV off against 0.38, though 70% of those measured at 0.2 eV or more had the right sign. The works were compared with those of 62 pairs, mostly from liquid drops on ceramics or glass and then raised by 28% (the median by which the solid metals' calculated surface energies exceed their liquids' measured surface tensions), and were 0.76 J/m² too high on average, most of all on nitrides, SiC and diamond, and their differences were worse than predicting none (1.04 against 0.54 J/m²). The dipole is unchecked. Where two metals' barriers were calculated to differ by 0.65 eV or more, the measured difference was typically a third of that, so a ranking of metals is the calculation's, and may not hold in real contacts. The 25 electron barriers that were calculated at 0.6 eV or less, with 1.5 eV or more for holes, were 0.5 eV too low on average. About a fifth of the library was added after this comparison: most of its magnets, ordered alloys and semimetals, every crystal of over 24 atoms, and those with Pr, Nd or a noble gas. Eleven electron barriers with those metals, seven of them Cr's, were then 0.77 eV off, or 0.43 without Cr on BN, which was 2.2 eV too low. Three more were stopped unfinished.", "properties": {"electron barrier": {"bar": "missed, with an error in a change of substrate of 0.63 eV, against a bar of 0.40 and 1.31 for predicting no change", "least_change_taken_as_resolved": "0.65 eV"}, "hole barrier": {"bar": "missed, with an error in a change of substrate of 0.80 eV, against a bar of 0.40 and 1.71 for predicting no change", "least_change_taken_as_resolved": "0.8 eV"}}, "failed": {"a barrier's change between two metals on one substrate": "an error of 0.44 eV, against a bar of 0.40 and 0.38 for predicting no change", "work of separation": "an error in a change of 1.04 J/m², against a bar of 0.45 and 0.54 for predicting no change"}}, "known_limit": "Against measurements of liquid metals on crystals with a gap, this method's works of separation did worse than predicting no change. They are those of ideal, clean faces, and can be many times the measured ones, above all on diamond, SiC and nitrides.", "warnings": ["Nothing tests how far the two crystals would react in time, or whether this interface could be grown. Other faces, endings or oxygen contents can give very different values."], "caution": "Some of these results are doubtful; see the notes after them.", "substrate": {"formula": "BaTiO3", "space_group": "Amm2", "lattice_lengths_A": [3.972, 5.668, 5.683], "face": "(010)", "cells_in_the_ending": 1, "outer_planes_before_relaxing": "O, BaTiO at 1.4 Å, O₂ at 2.8 Å (the cut goes through a plane of O₂, and leaves it partly filled, with O)", "on_the_relaxed_bare_face": "each element's outermost atom lies at a depth of 0.0 Å for O, 1.1 Å for Ba and 1.2 Å for Ti", "hse06_gap_eV": 3.52, "r2scan_rvv10_gap_without_spin_orbit_coupling_eV": 2.44, "spin_orbit_coupling_included": true, "bare_ionisation_energy_eV": 6.99, "bare_electron_affinity_eV": 3.47}, "film": {"formula": "NbGe2", "space_group": "P6_222", "lattice_lengths_A": [4.957, 4.957, 6.768], "face": "(10-10)", "cells_in_the_ending": 1, "outer_planes_before_relaxing": "Nb, Ge₂ at 0.7 Å, Ge at 1.4 Å, Nb₂ at 2.1 Å", "on_the_relaxed_bare_face": "each element's outermost atom lies at a depth of 0.0 Å for Nb and 0.2 Å for Ge", "note": "The lattice lengths are the unstrained crystal's, and the bare levels the strained film's.", "bare_work_function_eV": 3.82}, "fit": "2 cells of NbGe₂(10-10) on 3 of BaTiO₃(010), with [0001] along [10-1], in 67.7 Å² and 159 atoms; the film is strained by +2.5% and −1.6% in the plane and −0.2% along its normal", "values": {"electron_barrier_eV": 0.16, "hole_barrier_eV": 3.35, "work_of_separation_J_per_m2": 1.68, "shortest_distance_across_A": 1.89, "interface_dipole_eV": 0.18}, "standard_errors": {"electron_barrier_eV": 0.2, "hole_barrier_eV": 0.2, "interface_dipole_eV": 0.2}, "definitions": {"electron_barrier_eV": "The substrate's conduction edge less the Fermi level.", "hole_barrier_eV": "The Fermi level less the substrate's valence edge.", "work_of_separation_J_per_m2": "The energy to part the interface into two relaxed slabs, with the film still strained.", "shortest_distance_across_A": "The shortest distance between an atom of the substrate and one of the film.", "interface_dipole_eV": "How far joining raises the film's levels against the substrate's, from where a common vacuum level puts them.", "standard_errors": "Rough allowances for tied endings, a field in a slab, charge in r²SCAN's bands or a semimetal's gap on the k-mesh. They aren't statistical, and leave out the method's own error."}, "search": ["the learned potential PET-MAD, with D3's dispersion, relaxed 32 placings of 2 pairs of endings, and has a work of separation of 1.84 J/m² for this one", "BaTiO₃ ends, before relaxing and in one cell of its face, in O, BaTiO at 1.4 Å, O₂ at 2.8 Å (the cut goes through a plane of O₂, and leaves it partly filled, with O)", "NbGe₂ ends, before relaxing and in one cell of its face, in Nb, Ge₂ at 0.7 Å, Ge at 1.4 Å, Nb₂ at 2.1 Å", "NbGe₂ is chiral, and the search may have laid it in either hand"], "other_endings": ["in the same DFT with NbGe₂ ending in Ge₂, Ge at 0.7 Å, Nb₂ at 1.4 Å, Ge at 2.2 Å, which ranks 0.66 J/m² behind: electron barrier 0.30 eV, hole barrier 3.22 eV, dipole +0.80 eV and work of separation 1.04 J/m², with a bare work function of 4.57 eV for NbGe₂ and Ge–O nearest across (its joined cell's furthest atom, of O, moved 0.28 Å; less sure, for charge in r²SCAN's own bands)"], "bonding": "shortest distance across 1.89 Å (Nb–O, the film's atom first); contacts within 1.17 times their covalent radii and 0.7 Å of both atoms' shortest: Nb–O 3.0 per nm² at 1.89–1.90 Å, Ge–O 1.5 per nm² at 1.89 Å, Ge–Ba 4.4 per nm² at 3.60–3.81 Å", "structure": {"cell_A": [[3.972, 5.683, 0.0], [-7.943, 5.683, 0.0], [0.0, 0.0, 46.08]], "symbols": "O Ba Ti O O O Ba Ti O O O Ba Ti O O O Ba Ti O O O Ba Ti O O O Ba Ti O O O Ba Ti O O O Ba Ti O O O Ba Ti O O O Ba Ti O O O Ba Ti O O O Ba Ti O O O Ba Ti O O O Ba Ti O O O Ba Ti O O O Ba Ti O O O Ba Ti O O O Ba Ti O O O Ba Ti O O O Ba Ti O O O Ba Ti O O Ge Ge Ge Nb Nb Ge Ge Ge Nb Ge Ge Ge Nb Nb Ge Ge Ge Nb Ge Ge Ge Nb Nb Ge Ge Ge Nb Ge Ge Ge Nb Nb Ge Ge Ge Nb Ge Ge Ge Nb Nb Ge Ge Ge Nb Ge Ge Ge Nb Nb Ge Ge Ge Nb", "substrate_atoms": 105, "positions_from_the_learned_potential_A": [[-1.99, 7.1, 6.6], [-3.97, 5.69, 7.66], [-1.98, 8.31, 7.84], [-3.98, 8.7, 7.76], [-1.99, 7.2, 9.26], [-5.96, 4.43, 9.14], [-3.97, 8.54, 10.64], [-5.95, 5.6, 10.59], [-3.97, 5.75, 10.59], [-5.96, 4.35, 12.0], [-1.99, 7.2, 12.05], [-3.97, 5.69, 13.44], [-1.99, 8.47, 13.44], [-3.97, 8.6, 13.44], [-1.99, 7.2, 14.84], [-5.96, 4.35, 14.88], [-3.97, 8.53, 16.28], [-5.96, 5.62, 16.28], [-3.97, 5.76, 16.28], [-5.96, 4.35, 17.67], [-1.99, 7.2, 17.72], [-3.97, 5.69, 19.11], [-1.99, 8.47, 19.11], [-3.97, 8.6, 19.11], [-1.98, 7.18, 20.55], [-5.95, 4.34, 20.63], [-3.98, 8.58, 21.92], [-6.01, 5.67, 21.96], [-3.92, 5.76, 22.0], [-5.93, 4.43, 23.5], [-1.97, 7.17, 23.44], [-3.96, 5.77, 24.87], [-2.04, 8.46, 24.72], [-3.93, 8.67, 24.75], [-1.88, 7.41, 26.23], [-5.96, 7.1, 6.6], [0.0, 0.01, 7.66], [-5.95, 8.31, 7.84], [-0.0, 3.01, 7.76], [-5.96, 7.2, 9.26], [1.98, 4.43, 9.14], [0.0, 2.85, 10.64], [1.99, 5.6, 10.59], [-0.0, 0.06, 10.59], [1.99, 4.35, 12.0], [-5.96, 7.2, 12.05], [0.0, 0.01, 13.44], [-5.96, 8.47, 13.44], [0.0, 2.92, 13.44], [-5.96, 7.2, 14.84], [1.99, 4.35, 14.88], [0.0, 2.85, 16.28], [1.99, 5.62, 16.28], [0.0, 0.08, 16.28], [1.99, 4.35, 17.67], [-5.96, 7.2, 17.72], [0.0, 0.01, 19.11], [-5.96, 8.47, 19.11], [0.0, 2.92, 19.11], [-5.95, 7.17, 20.52], [1.99, 4.36, 20.64], [-0.01, 2.88, 21.9], [1.93, 5.69, 21.97], [0.04, 0.07, 22.02], [1.99, 4.4, 23.48], [-5.95, 7.26, 23.29], [-0.02, 0.03, 24.85], [1.92, 2.83, 24.6], [0.06, 2.95, 24.79], [-5.94, 7.06, 25.9], [1.98, 7.1, 6.6], [0.0, 5.69, 7.66], [-1.98, 2.63, 7.84], [-3.98, 3.01, 7.76], [-1.99, 1.51, 9.26], [-1.99, 4.43, 9.14], [-3.97, 2.85, 10.64], [-1.98, 5.6, 10.59], [-0.0, 5.75, 10.59], [-1.99, 4.35, 12.0], [-1.99, 1.51, 12.05], [0.0, 5.69, 13.44], [-1.99, 2.78, 13.44], [-3.97, 2.92, 13.44], [-1.99, 1.51, 14.84], [-1.99, 4.35, 14.88], [-3.97, 2.85, 16.28], [-1.99, 5.62, 16.28], [-0.0, 5.76, 16.28], [-1.99, 4.35, 17.67], [-1.99, 1.51, 17.72], [0.0, 5.69, 19.11], [-1.99, 2.78, 19.11], [-3.97, 2.92, 19.11], [-1.98, 1.51, 20.58], [-1.98, 4.37, 20.57], [-3.99, 2.89, 21.92], [-2.03, 5.7, 21.87], [0.03, 5.78, 22.01], [-1.94, 4.31, 23.29], [-1.94, 1.47, 23.53], [0.05, 5.81, 25.01], [-2.03, 3.04, 24.59], [-3.91, 2.97, 24.73], [-1.93, 4.46, 25.94], [-6.28, 4.52, 39.48], [1.91, 4.1, 39.47], [-6.15, 7.15, 38.86], [3.48, 5.96, 38.12], [-3.88, 8.34, 38.12], [-0.2, 2.89, 37.56], [2.1, 4.08, 36.73], [-2.49, 10.22, 36.73], [-6.16, 7.15, 35.98], [3.42, 5.99, 35.32], [-3.81, 8.31, 35.33], [-0.2, 2.89, 34.67], [-2.52, 10.23, 33.88], [2.12, 4.08, 33.89], [-6.16, 7.15, 33.14], [-3.86, 8.38, 32.42], [3.44, 5.93, 32.41], [-0.2, 2.9, 31.77], [-2.52, 10.25, 30.96], [2.1, 4.07, 30.93], [-6.15, 7.16, 30.5], [3.45, 5.98, 29.63], [-3.86, 8.34, 29.61], [-0.18, 2.86, 28.78], [2.35, 4.12, 27.9], [-2.73, 10.24, 28.0], [-6.1, 7.16, 27.77], [-2.31, 1.68, 39.48], [-2.06, 6.94, 39.47], [-2.18, 4.31, 38.86], [-0.49, 8.8, 38.12], [0.09, 5.5, 38.12], [-4.17, 5.73, 37.56], [-1.87, 6.92, 36.73], [1.48, 7.38, 36.73], [-2.19, 4.31, 35.98], [-0.55, 8.83, 35.32], [0.16, 5.47, 35.33], [-4.17, 5.73, 34.67], [1.45, 7.39, 33.88], [-1.85, 6.92, 33.89], [-2.19, 4.31, 33.14], [0.14, 5.52, 32.42], [-0.52, 8.78, 32.44], [-4.18, 5.73, 31.77], [1.46, 7.4, 30.97], [-1.85, 6.91, 31.03], [-2.18, 4.32, 30.51], [-0.51, 8.81, 29.67], [0.1, 5.52, 29.56], [-4.2, 5.68, 28.75], [-1.84, 6.99, 28.11], [1.31, 7.41, 28.0], [-2.16, 4.28, 27.8]], "relaxed_positions_A": [[-1.99, 7.1, 6.6], [-3.97, 5.69, 7.66], [-1.98, 8.31, 7.84], [-3.98, 8.7, 7.76], [-1.99, 7.2, 9.26], [-5.96, 4.43, 9.14], [-3.97, 8.54, 10.64], [-5.95, 5.6, 10.59], [-3.97, 5.75, 10.59], [-5.96, 4.35, 12.0], [-1.99, 7.2, 12.05], [-3.97, 5.69, 13.44], [-1.99, 8.47, 13.44], [-3.97, 8.6, 13.44], [-1.99, 7.2, 14.84], [-5.96, 4.35, 14.88], [-3.97, 8.53, 16.28], [-5.96, 5.62, 16.28], [-3.97, 5.76, 16.28], [-5.96, 4.35, 17.67], [-1.99, 7.2, 17.72], [-3.97, 5.69, 19.11], [-1.99, 8.47, 19.11], [-3.97, 8.6, 19.11], [-1.99, 7.17, 20.54], [-5.96, 4.33, 20.61], [-3.98, 8.58, 21.92], [-5.96, 5.67, 21.94], [-3.96, 5.75, 21.99], [-5.95, 4.41, 23.53], [-1.99, 7.17, 23.42], [-3.97, 5.76, 24.85], [-2.05, 8.46, 24.71], [-3.96, 8.63, 24.75], [-1.89, 7.37, 26.22], [-5.96, 7.1, 6.6], [0.0, 0.01, 7.66], [-5.95, 8.31, 7.84], [-0.0, 3.01, 7.76], [-5.96, 7.2, 9.26], [1.98, 4.43, 9.14], [0.0, 2.85, 10.64], [1.99, 5.6, 10.59], [-0.0, 0.06, 10.59], [1.99, 4.35, 12.0], [-5.96, 7.2, 12.05], [0.0, 0.01, 13.44], [-5.96, 8.47, 13.44], [0.0, 2.92, 13.44], [-5.96, 7.2, 14.84], [1.99, 4.35, 14.88], [0.0, 2.85, 16.28], [1.99, 5.62, 16.28], [0.0, 0.08, 16.28], [1.99, 4.35, 17.67], [-5.96, 7.2, 17.72], [0.0, 0.01, 19.11], [-5.96, 8.47, 19.11], [0.0, 2.92, 19.11], [-5.96, 7.15, 20.52], [1.98, 4.35, 20.62], [-0.01, 2.88, 21.9], [1.97, 5.7, 21.95], [-0.0, 0.06, 22.01], [1.96, 4.39, 23.49], [-5.96, 7.25, 23.27], [-0.04, 0.02, 24.86], [1.91, 2.81, 24.6], [0.03, 2.92, 24.78], [-5.96, 7.05, 25.88], [1.98, 7.1, 6.6], [0.0, 5.69, 7.66], [-1.98, 2.63, 7.84], [-3.98, 3.01, 7.76], [-1.99, 1.51, 9.26], [-1.99, 4.43, 9.14], [-3.97, 2.85, 10.64], [-1.98, 5.6, 10.59], [-0.0, 5.75, 10.59], [-1.99, 4.35, 12.0], [-1.99, 1.51, 12.05], [0.0, 5.69, 13.44], [-1.99, 2.78, 13.44], [-3.97, 2.92, 13.44], [-1.99, 1.51, 14.84], [-1.99, 4.35, 14.88], [-3.97, 2.85, 16.28], [-1.99, 5.62, 16.28], [0.0, 5.76, 16.28], [-1.99, 4.35, 17.67], [-1.99, 1.51, 17.72], [0.0, 5.69, 19.11], [-1.99, 2.78, 19.11], [-3.97, 2.92, 19.11], [-1.99, 1.5, 20.57], [-1.98, 4.36, 20.55], [-3.99, 2.88, 21.93], [-1.99, 5.7, 21.86], [-0.0, 5.77, 22.0], [-1.96, 4.3, 23.29], [-1.96, 1.46, 23.51], [0.01, 5.8, 24.93], [-2.04, 3.02, 24.6], [-3.93, 2.95, 24.73], [-1.96, 4.44, 25.95], [-6.19, 4.53, 39.49], [2.0, 4.11, 39.48], [-6.07, 7.16, 38.87], [3.57, 5.97, 38.13], [-3.8, 8.35, 38.13], [-0.11, 2.9, 37.57], [2.18, 4.09, 36.74], [-2.41, 10.23, 36.74], [-6.08, 7.16, 35.99], [3.5, 6.0, 35.33], [-3.73, 8.32, 35.34], [-0.12, 2.9, 34.68], [-2.44, 10.24, 33.89], [2.21, 4.09, 33.89], [-6.07, 7.16, 33.15], [-3.76, 8.38, 32.43], [3.51, 5.95, 32.43], [-0.12, 2.9, 31.79], [-2.46, 10.27, 30.97], [2.2, 4.07, 30.96], [-6.06, 7.16, 30.51], [3.52, 5.99, 29.59], [-3.77, 8.33, 29.57], [-0.05, 2.9, 28.87], [2.37, 4.1, 27.95], [-2.66, 10.25, 28.0], [-6.04, 7.18, 27.77], [-2.22, 1.68, 39.49], [-1.97, 6.95, 39.48], [-2.1, 4.31, 38.87], [-0.4, 8.81, 38.13], [0.18, 5.51, 38.13], [-4.08, 5.74, 37.57], [-1.79, 6.93, 36.74], [1.56, 7.39, 36.74], [-2.1, 4.32, 35.99], [-0.47, 8.84, 35.33], [0.24, 5.48, 35.34], [-4.09, 5.74, 34.68], [1.53, 7.4, 33.89], [-1.76, 6.93, 33.89], [-2.1, 4.32, 33.15], [0.22, 5.54, 32.42], [-0.45, 8.81, 32.45], [-4.09, 5.74, 31.78], [1.52, 7.42, 30.98], [-1.75, 6.9, 31.02], [-2.11, 4.33, 30.52], [-0.45, 8.83, 29.64], [0.18, 5.51, 29.54], [-4.09, 5.7, 28.79], [-1.73, 6.97, 28.06], [1.29, 7.36, 27.99], [-2.11, 4.17, 27.81]], "largest_force_eV_per_A": 0.047}, "notes_on_the_results": {"warnings": ["BaTiO₃'s bare levels, and so the dipole, are those of its partly filled plane, and may be far from a real surface's. So may the line-up, where the crystals hardly bond.", "The Fermi level has reached r²SCAN's own conduction band, whose carriers hold it back, so the barriers are less sure. The edges are read just behind the relaxed atoms.", "The joined cell has rearranged, moving an atom of O in BaTiO₃ by 2.9 Å, and another search could end elsewhere."]}, "run_times": ["structure search with the learned potential PET-MAD and D3 (159 atoms): 434 s on 16 vCPUs (AMD EPYC).", "r²SCAN+rVV10 potentials and edges of a bulk crystal in our DFT code (5 atoms): 17 s on 16 vCPUs (Intel Xeon).", "HSE06 band edges of a bulk crystal in our DFT code (5 atoms): 19 s on 16 vCPUs (Intel Xeon).", "r²SCAN+rVV10 relaxation of a slab in our DFT code, 5 runs (54 to 159 atoms): 44 to 732 s each on 16 vCPUs (AMD EPYC, Intel Xeon).", "r²SCAN+rVV10 single point of a slab in our DFT code, 2 runs (159 atoms): 286 to 479 s each on 60 vCPUs (AMD EPYC, Intel Xeon).", "r²SCAN+rVV10 single point of a slab in our DFT code, 3 runs (54 to 105 atoms): 86 to 311 s each on 16 vCPUs (Intel Xeon)."]}